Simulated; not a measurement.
{"property": "nucleation of a metal on a surface: a small cluster, flat against heaped", "metal": "Mo", "atoms": 4, "substrate": "monolayer MoTe₂", "series": ["Mo clusters on monolayer MoTe₂, by the number of atoms", "Clusters of 4 atoms on monolayer MoTe₂, by the metal", "Clusters of 4 Mo atoms, by the substrate"], "slab": "It's one free-standing layer. Its cell has 48 atoms.", "method": "Plane-wave PAW DFT in our DFT code, with a dipole correction, a 2×2 k-mesh and 0.03 eV of Gaussian smearing, from which the energies are extrapolated to none. r²SCAN+rVV10 (cutoff 450 eV) chose the structures. PBEsol (420 eV) and rev-vdW-DF2 (420 eV) relaxed those again wherever they give a value, with no wider search. Each of these has its own lattice constant. HSE06+D3(BJ) (420 eV) gives single points on r²SCAN+rVV10's structures. r²SCAN+rVV10 in VASP (600 eV) gives single points on r²SCAN+rVV10's structures, for which two starts of the spins were tried. In our DFT code each final energy had a search for lower electronic states with collinear spins, which doesn't try every magnetic order. There is no spin–orbit, zero-point or thermal term, and no vibrations were calculated. The free atom is in each method's lowest state, which needn't be the real atom's.", "search": "The learned potentials PET-MAD-S v1.6.0 and PET-OMat-S v1.0.0 (with D3) and a third one relaxed 522 random, grown and altered starts, some of them as deep as the lone adatom, and any that split or came within 4.3 Å of its periodic image was dropped. r²SCAN+rVV10 at 450 eV on a 1×1 k-mesh shifted off Γ began to relax 21 of their low structures, and went on with 11, of which 5 had the full settings. A potential also chose some of the relaxations' steps, but every structure here ends on DFT's own forces (at most 0.06 eV/Å, or 0.08 in the other relaxed methods).", "definitions": "A cluster is heaped if an atom sits on top of others, or stands over 1.2 Å above one and clearly further from the slab, so an upright one counts. Any other is called flat, and can be tilted, puckered or even three-dimensional. Either may be a saddle. One under which a bond of the slab has parted counts apart, as reacted. Reactions, alloying and defects weren't searched for. But for their difference, the energies are of the lower of flat and heaped, and a positive binding is a gain.", "known_errors": "This method missed our own marks against measurements. In r²SCAN+rVV10, dimers' binding on metals had a median error of 47% (0.09 eV; always guessing the measured median gives 34%), too strong in 6 of 14, with the right sign in 10 of 11 changes over 0.1 eV. Lone atoms' binding, nearly all on metals, had a median error of 26% (0.53 eV; always guessing the measured median gives 15%), too strong in 21 of 26, with the right sign in 48 of 62 changes over 0.1 eV. Whether the flat cluster of six is the lower gave the observed wetting in 50 of 59 pairs, and wrongly said 'wets' in 9 and 'does not wet' in 0, while guessing that metals alone are wetted gets 50. No nitride, silica or passivated face was among these. A search of twice the effort from another seed, on 25 random pairs of this sort, ended over 0.1 eV lower for 8 of 129 structures and as much higher for 1 (by at most 1.2 eV, or 11% of that one's binding against free atoms). It found 6 forms that the first hadn't, and missed 3. With a denser mesh (and a metal one layer thicker) or a wider sheet, the binding per atom of 12 clusters of four against free atoms moved by at most 0.09 eV (2%). Heaped less flat moved by at most 0.11 eV (10% of its mean size), but for one case whose new search missed the lowest heap, by 2.0 eV.", "doubts": ["Some of these results are doubtful; see the notes after them."], "energies_eV": {"heaped less flat, for the whole cluster (positive if flat is lower)": {"r²SCAN+rVV10": -0.39, "PBEsol": -0.75, "rev-vdW-DF2": -0.54, "HSE06+D3(BJ)": -0.41, "r²SCAN+rVV10 in VASP": -0.38}, "binding per atom, against lone adatoms": {"r²SCAN+rVV10": -0.51, "PBEsol": -0.15, "rev-vdW-DF2": -0.27, "HSE06+D3(BJ)": -1.01}, "binding of the last atom, against a lone adatom": {"r²SCAN+rVV10": 0.53, "PBEsol": 1.08, "rev-vdW-DF2": 0.89}, "energy per atom over the bulk metal": {"r²SCAN+rVV10": 3.25, "PBEsol": 3.16, "rev-vdW-DF2": 3.08}, "binding per atom, against free atoms": {"r²SCAN+rVV10": 2.73, "PBEsol": 3.96, "rev-vdW-DF2": 3.68, "HSE06+D3(BJ)": 2.82, "r²SCAN+rVV10 in VASP": 2.71}, "binding against two clusters, of 2 and 2 atoms": {"r²SCAN+rVV10": 2.39, "PBEsol": 3.54, "rev-vdW-DF2": 3.13, "HSE06+D3(BJ)": 0.94}}, "agreement_on_the_sign": {"heaped less flat, for the whole cluster (positive if flat is lower)": "all 4 methods agree", "binding per atom, against lone adatoms": "all 4 methods agree"}, "reacted_over_the_lowest_intact_in_r²SCAN+rVV10_eV": -8.82, "structures_in_r²SCAN+rVV10": {"surface_cell_ang": [[14.16, 0.0], [7.08, 12.26]], "flat": {"shape": "planar", "raised_atoms": 0, "distances_between_neighbours_ang": [2.27, 2.27, 2.27, 2.27, 2.68], "each_atom's_nearest_in_the_slab_ang": ["Te 2.86", "Te 2.74", "Te 2.74", "Te 2.91"], "heights_over_the_clean_slab's_highest_atom_but_H_ang": [2.66, 2.61, 2.61, 2.66], "largest_move_of_a_slab_atom_but_H_ang": 0.09, "bader_charge_e": 0.63, "atoms'_Hirshfeld_moments_muB": [0.8, -0.9, -0.9, 0.8], "moment_of_the_cell_muB": 0.0, "highest_filled_and_lowest_empty_level_on_the_mesh_from_the_vacuum_eV": [-4.02, -3.73], "binding_within_the_cluster_lifted_off_and_frozen_eV": 7.45, "binding_of_that_frozen_cluster_to_the_slab_eV": 3.09, "distance_to_its_periodic_image_ang": 11.1, "atoms_from_its_middle_ang": ["Mo -1.58 0.93 0.03", "Mo 0.68 1.15 -0.02", "Mo -0.68 -1.16 -0.02", "Mo 1.57 -0.93 0.02"], "nearest_slab_atoms_ang": ["Te 1.00 1.51 -2.72", "Te -0.82 -1.62 -2.72", "Te -2.55 1.47 -2.60", "Te 2.73 -1.58 -2.57"]}, "heaped": {"shape": "three-dimensional", "raised_atoms": 2, "distances_between_neighbours_ang": [2.2, 2.42, 2.43, 2.45, 2.46, 2.92], "each_atom's_nearest_in_the_slab_ang": ["Te 3.51", "Te 2.59, Te 2.66, Te 2.82", "Te 2.59, Te 2.66, Te 2.81", "Te 3.54"], "heights_over_the_clean_slab's_highest_atom_but_H_ang": [3.41, 1.62, 1.62, 2.98], "largest_move_of_a_slab_atom_but_H_ang": 0.25, "bader_charge_e": 0.81, "atoms'_Hirshfeld_moments_muB": [0.0, 0.0, 0.0, 0.0], "moment_of_the_cell_muB": 0.0, "highest_filled_and_lowest_empty_level_on_the_mesh_from_the_vacuum_eV": [-4.0, -3.58], "binding_within_the_cluster_lifted_off_and_frozen_eV": 6.37, "binding_of_that_frozen_cluster_to_the_slab_eV": 4.57, "distance_to_its_periodic_image_ang": 11.2, "atoms_from_its_middle_ang": ["Mo 0.79 -0.45 1.00", "Mo 0.88 1.18 -0.79", "Mo -0.58 -1.35 -0.79", "Mo -1.09 0.63 0.57"], "nearest_slab_atoms_ang": ["Te 1.30 -0.75 -2.46", "Te -2.54 -0.59 -2.41", "Te -0.76 2.50 -2.42", "Te -0.69 -3.72 -2.31", "Te 2.88 2.46 -2.31"]}, "reacted": {"shape": "planar", "distances_between_neighbours_ang": [2.84, 2.89, 2.94, 3.11], "each_atom's_nearest_in_the_slab_ang": ["Te 2.66, Mo 2.68, Te 2.69, Te 2.75, Mo 2.77, Te 2.78", "Te 2.64, Mo 2.66, Mo 2.70, Te 2.79, Te 2.80, Te 2.82", "Mo 2.72, Te 2.75, Te 2.76, Te 2.79, Te 2.82, Te 2.85", "Mo 2.50, Mo 2.58, Te 2.60, Te 2.65, Te 2.67, Te 2.77"], "heights_over_the_clean_slab's_highest_atom_but_H_ang": [-2.13, -2.61, -2.14, -2.74], "slab_bonds_parted": {"Mo–Te": 7}, "largest_move_of_a_slab_atom_but_H_ang": 1.6, "bader_charge_e": 2.05, "atoms'_Hirshfeld_moments_muB": [0.0, 0.0, 0.3, 0.1], "moment_of_the_cell_muB": 2.0, "highest_filled_and_lowest_empty_level_on_the_mesh_from_the_vacuum_eV": [-4.32, -4.19], "distance_to_its_periodic_image_ang": 8.2, "atoms_from_its_middle_ang": ["Mo 2.64 0.64 0.27", "Mo -0.42 0.50 -0.21", "Mo 1.13 -1.82 0.27", "Mo -3.35 0.68 -0.33"], "nearest_slab_atoms_ang": ["Mo -4.68 -1.04 0.91", "Mo -2.12 2.58 0.88", "Te -2.05 -0.27 -2.38", "Te 1.41 -0.22 -1.96", "Te -4.14 3.09 -1.10", "Mo -1.91 -1.68 0.00", "Te 0.90 0.11 2.22", "Te -2.43 0.04 2.09", "Mo 0.89 2.57 0.92", "Mo 1.13 -4.52 0.57", "Te 2.87 3.03 -1.06", "Mo 4.94 2.15 0.62", "Te -5.83 0.00 -1.37", "Te 4.85 0.08 -1.33", "Te 2.89 -3.35 -1.26", "Te -0.56 3.09 -1.27", "Te -0.64 -3.01 2.12", "Te 4.49 0.10 2.34", "Te -0.49 -3.46 -1.41", "Te 2.71 -3.10 2.30", "Mo 4.31 -1.88 0.51", "Mo -6.02 1.93 0.66", "Te 3.05 3.09 2.50"]}}, "states_in_HSE06+D3(BJ)": {"flat": {"moment_of_the_cell_muB": 0.0, "highest_filled_and_lowest_empty_level_on_the_mesh_from_the_vacuum_eV": [-3.99, -3.5]}, "heaped": {"moment_of_the_cell_muB": 0.0, "highest_filled_and_lowest_empty_level_on_the_mesh_from_the_vacuum_eV": [-4.07, -3.38]}, "clean slab": {"band_edges_from_the_vacuum_on_a_3x3_mesh_through_Gamma_eV": [-5.21, -3.7]}, "D3's_part_of_heaped_less_flat_which_can_jump_with_coordination_eV": -0.18}, "lone_adatom": {"binding_against_the_free_atom_eV": {"r²SCAN+rVV10": 3.24, "PBEsol": 4.11, "rev-vdW-DF2": 3.95, "HSE06+D3(BJ)": 3.84}, "in_r²SCAN+rVV10": {"each_atom's_nearest_in_the_slab_ang": ["Mo 2.49, Mo 2.53, Mo 2.53, Te 2.71, Te 2.71, Te 2.71"], "heights_over_the_clean_slab's_highest_atom_but_H_ang": [-1.79], "largest_move_of_a_slab_atom_but_H_ang": 0.52, "bader_charge_e": 0.5, "atoms'_Hirshfeld_moments_muB": [0.3], "moment_of_the_cell_muB": 2.0, "highest_filled_and_lowest_empty_level_on_the_mesh_from_the_vacuum_eV": [-4.15, -4.01]}}, "free_atom's_unpaired_electrons": {"r²SCAN+rVV10": 6.0, "PBEsol": 6.0, "rev-vdW-DF2": 6.0, "HSE06+D3(BJ)": 6.0, "r²SCAN+rVV10 in VASP": 6.0}, "bulk_metal_cohesive_energy_eV": {"r²SCAN+rVV10": 5.99, "PBEsol": 7.12, "rev-vdW-DF2": 6.76}, "clean_slab_in_r²SCAN+rVV10": {"band_edges_from_the_vacuum_on_a_3x3_mesh_through_Gamma_eV": [-5.07, -3.9]}, "other_runs": "Those of the lone adatom, the clean slab and the other references are in this pair's record of two atoms, and each smaller cluster's in its own.", "notes_on_the_results": {"doubts": ["The lone adatom lies 1.8 Å below the slab's highest atom but H, and so in the surface or a hollow of it.", "In r²SCAN+rVV10 the lone adatom has sunk into the surface, while 4 of the 4 atoms of the cluster that the energies use lie over 1.5 Å higher. So its bindings against lone adatoms include the cost of bringing those up, and don't say how atoms bind when they meet on top of the surface.", "With 2, 3 and 4 Mo a reacted structure lies lower in r²SCAN+rVV10, so the intact ones that the energies use are only metastable.", "The program questioned the state or energy of the flat cluster in r²SCAN+rVV10 (unconfirmed_state) and the heaped cluster in HSE06+D3(BJ) (unconfirmed_nonmagnetic_state)."]}, "run_times": ["relaxations with a learned potential, and not DFT, 5 runs (52 atoms): 1 to 23 s each on one shared H100.", "search for a cluster's structures on the learned potential PET-MAD-S v1.6.0 (52 atoms): 216 s on 8 vCPUs (Intel Xeon).", "search for a cluster's structures on the learned potential PET-OMat-S v1.0.0 (52 atoms): 198 s on 8 vCPUs (Intel Xeon).", "r²SCAN+rVV10 points of a first look at a cluster, in our DFT code, 10 runs (52 atoms): 451 to 1,234 s each on 8 vCPUs (AMD EPYC, AMD EPYC 9755, Intel Xeon).", "r²SCAN+rVV10 points of a first look at a cluster (first steps chosen on PET-MAD-S v1.6.0, corrected to them), in our DFT code, 5 runs (52 atoms): 294 to 966 s each on 8 vCPUs (AMD EPYC, Intel Xeon).", "r²SCAN+rVV10 points of a first look at a cluster (first steps chosen on PET-OMat-S v1.0.0, corrected to them), in our DFT code, 3 runs (52 atoms): 598 to 1,296 s each on 8 vCPUs (AMD EPYC, Intel Xeon).", "r²SCAN+rVV10 points that relax a cluster (first steps chosen on PET-OMat-S v1.0.0, corrected to them), in our DFT code, 2 runs (52 atoms): 135 to 334 s each on 8 vCPUs (AMD EPYC, Intel Xeon).", "r²SCAN+rVV10 points that relax a cluster (first steps chosen on PET-MAD-S v1.6.0, corrected to them), in our DFT code, 3 runs (52 atoms): 164 to 266 s each on 8 vCPUs (AMD EPYC, Intel Xeon).", "r²SCAN+rVV10 points that relax a cluster, in our DFT code, 3 runs (52 atoms): 220 to 642 s each on 8 vCPUs (AMD EPYC, Intel Xeon).", "r²SCAN+rVV10 points that relax a cluster, with the search for lower states (first steps chosen on PET-OMat-S v1.0.0, corrected to them), in our DFT code, 2 runs (52 atoms): 839 to 2,652 s each on 16 vCPUs (Intel Xeon).", "r²SCAN+rVV10 points that relax a cluster, with the search for lower states (first steps chosen on PET-MAD-S v1.6.0, corrected to them), in our DFT code, 2 runs (52 atoms): 818 to 829 s each on 16 vCPUs (AMD EPYC).", "search for a cluster's structures at the lone adatom's depth, on the learned potential PET-MAD-S v1.6.0, 2 runs (52 atoms): 83 to 143 s each on 16 vCPUs (AMD EPYC, Intel Xeon).", "search for a cluster's structures at the lone adatom's depth, on the learned potential PET-OMat-S v1.0.0, 2 runs (52 atoms): 71 to 112 s each on 16 vCPUs (AMD EPYC, Intel Xeon).", "r²SCAN+rVV10 points of a first look at a cluster (first steps chosen on PET-MAD-S v1.6.0, corrected to them), in our DFT code, 2 runs (52 atoms): 24 to 33 s each on one H100.", "r²SCAN+rVV10 points of a first look at a cluster (first steps chosen on PET-OMat-S v1.0.0, corrected to them), in our DFT code (52 atoms): 22 s on one H100.", "r²SCAN+rVV10 points that relax a cluster (first steps chosen on PET-MAD-S v1.6.0, corrected to them), in our DFT code, 2 runs (52 atoms): 19 to 32 s each on one H100.", "r²SCAN+rVV10 points that relax a cluster (first steps chosen on PET-OMat-S v1.0.0, corrected to them), in our DFT code (52 atoms): 21 s on one H100.", "r²SCAN+rVV10 points that relax a cluster, with the search for lower states (first steps chosen on PET-MAD-S v1.6.0, corrected to them), in our DFT code (52 atoms): 49 s on one H100.", "PBEsol points that relax a cluster, with the search for lower states (first steps chosen on PET-OMat-S v1.0.0, corrected to them), in our DFT code, 2 runs (52 atoms): 458 to 468 s each on 16 vCPUs (AMD EPYC 9755).", "rev-vdW-DF2 points that relax a cluster, with the search for lower states (first steps chosen on PET-OMat-S v1.0.0, corrected to them), in our DFT code, 2 runs (52 atoms): 269 to 598 s each on 16 vCPUs (AMD EPYC 9755, Intel Xeon).", "HSE06+D3(BJ) single point of a cluster on its slab, with the search for lower states, in our DFT code, 2 runs (52 atoms): 11,034 to 11,194 s each on 32 vCPUs (AMD EPYC 9755).", "r²SCAN+rVV10 single points of a cluster lifted off its slab, with the search for lower states, in our DFT code, 2 runs (4 atoms): 398 to 636 s each on 8 vCPUs (AMD EPYC 9755)."]}